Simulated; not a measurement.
{"material": "R-3m PdCoO₂(0001) on R-3c CaCO₃(10-14)", "family": "metals on semiconductors and insulators", "design": {"substrate": "CaCO3", "film": "PdCoO2", "fit": 1}, "method": "One abrupt interface between two stoichiometric slabs in vacuum, at 0 K, with the film strained to the substrate. Indices are on the axes of each space group's standard setting. Each crystal was relaxed beforehand in r²SCAN+rVV10 in VASP. The learned potential PET-MAD ranked its faces and endings, and with D3 chose the arrangement, and but for magnetic metals and some other magnets set the film's thinning and inner displacements and each slab's far face, which DFT holds as they are. r²SCAN+rVV10 in our DFT code (PAW, 480 eV, dipole correction) relaxed up to 6 Å on each side of the interface, and the same atoms of each slab alone, for up to three pairs of endings. The values are those of the pair with the highest work of separation less the cost of its two cuts, which is the potential's less what the bare slabs gain in DFT. Band edges are those of the unstrained bulk crystals in HSE06, plus any spin–orbit shift from r²SCAN in VASP, lined up by the atoms' potentials in each slab's middle, and followed to the interface along any field there.", "check_against_measurements": {"summary": "The barriers were compared with published measurements on 249 pairs, whatever face was measured and with a pair's two barriers related by its measured gap, and were 0.45 eV off for electrons and 0.53 for holes (root mean square), with the largest misses on wide gaps. Their differences between two substrates under one metal beat predicting none, though for electrons only narrowly without the gaps of over 5 eV, but those between two metals on one substrate didn't: they were 0.44 eV off against 0.38, though 70% of those measured at 0.2 eV or more had the right sign. The works were compared with those of 62 pairs, mostly from liquid drops on ceramics or glass and then raised by 28% (the median by which the solid metals' calculated surface energies exceed their liquids' measured surface tensions), and were 0.76 J/m² too high on average, most of all on nitrides, SiC and diamond, and their differences were worse than predicting none (1.04 against 0.54 J/m²). The dipole is unchecked. Where two metals' barriers were calculated to differ by 0.65 eV or more, the measured difference was typically a third of that, so a ranking of metals is the calculation's, and may not hold in real contacts. The 25 electron barriers that were calculated at 0.6 eV or less, with 1.5 eV or more for holes, were 0.5 eV too low on average. About a fifth of the library was added after this comparison: most of its magnets, ordered alloys and semimetals, every crystal of over 24 atoms, and those with Pr, Nd or a noble gas. Eleven electron barriers with those metals, seven of them Cr's, were then 0.77 eV off, or 0.43 without Cr on BN, which was 2.2 eV too low. Three more were stopped unfinished.", "properties": {"electron barrier": {"bar": "missed, with an error in a change of substrate of 0.63 eV, against a bar of 0.40 and 1.31 for predicting no change", "least_change_taken_as_resolved": "0.65 eV"}, "hole barrier": {"bar": "missed, with an error in a change of substrate of 0.80 eV, against a bar of 0.40 and 1.71 for predicting no change", "least_change_taken_as_resolved": "0.8 eV"}}, "failed": {"a barrier's change between two metals on one substrate": "an error of 0.44 eV, against a bar of 0.40 and 0.38 for predicting no change", "work of separation": "an error in a change of 1.04 J/m², against a bar of 0.45 and 0.54 for predicting no change"}}, "known_limit": "Against measurements of liquid metals on crystals with a gap, this method's works of separation did worse than predicting no change. They are those of ideal, clean faces, and can be many times the measured ones, above all on diamond, SiC and nitrides. Our DFT code often warns that a k-mesh, which is shifted off Γ, lacks the crystal's symmetry. For 107 bulk crystals with that warning, the HSE06 gaps were within 0.1 eV of VASP's. Its effect on the slabs is untested.", "warnings": ["Nothing tests how far the two crystals would react in time, or whether this interface could be grown. Other faces, endings or oxygen contents can give very different values."], "substrate": {"formula": "CaCO3", "space_group": "R-3c", "lattice_lengths_A": [5.006, 5.006, 16.782], "face": "(10-14)", "cells_in_the_ending": 1, "outer_planes_before_relaxing": "O₂, Ca₂C₂O₂ at 0.8 Å, O₂ at 1.6 Å", "on_the_relaxed_bare_face": "each element's outermost atom lies at a depth of 0.0 Å for O, 0.7 Å for C and 0.8 Å for Ca", "hse06_gap_eV": 7.13, "r2scan_rvv10_gap_without_spin_orbit_coupling_eV": 5.76, "spin_orbit_coupling_included": false, "bare_ionisation_energy_eV": 7.49, "bare_electron_affinity_eV": 0.36}, "film": {"formula": "PdCoO2", "space_group": "R-3m", "lattice_lengths_A": [2.817, 2.817, 17.74], "face": "(0001)", "cells_in_the_ending": 1, "outer_planes_before_relaxing": "Pd, O at 2.0 Å, Co at 3.0 Å", "on_the_relaxed_bare_face": "each element's outermost atom lies at a depth of 0.0 Å for Pd, 2.1 Å for O and 3.0 Å for Co", "note": "The lattice lengths are the unstrained crystal's, and the bare levels the strained film's.", "bare_work_function_eV": 4.58}, "fit": "6 cells of PdCoO₂(0001) on 1 of CaCO₃(10-14), with [10-10] along [1-210], in 40.3 Å² and 108 atoms; the film is strained by +2.6% and −4.8% in the plane and +0.7% along its normal", "values": {"electron_barrier_eV": 2.6, "hole_barrier_eV": 4.53, "work_of_separation_J_per_m2": 1.41, "shortest_distance_across_A": 2.11, "interface_dipole_eV": 1.62}, "standard_errors": {}, "definitions": {"electron_barrier_eV": "The substrate's conduction edge less the Fermi level.", "hole_barrier_eV": "The Fermi level less the substrate's valence edge.", "work_of_separation_J_per_m2": "The energy to part the interface into two relaxed slabs, with the film still strained.", "shortest_distance_across_A": "The shortest distance between an atom of the substrate and one of the film.", "interface_dipole_eV": "How far joining raises the film's levels against the substrate's, from where a common vacuum level puts them."}, "search": ["the learned potential PET-MAD, with D3's dispersion, relaxed 32 placings of 2 pairs of endings, and has a work of separation of 1.44 J/m² for this one", "CaCO₃ ends, before relaxing and in one cell of its face, in O₂, Ca₂C₂O₂ at 0.8 Å, O₂ at 1.6 Å", "PdCoO₂ ends, before relaxing and in one cell of its face, in Pd, O at 2.0 Å, Co at 3.0 Å"], "other_endings": ["in the same DFT with PdCoO₂ ending in O, Co at 1.0 Å, O at 1.9 Å, which ranks 0.83 J/m² behind: electron barrier 6.26 eV, hole barrier 0.87 eV, dipole +1.30 eV and work of separation 0.61 J/m², with a bare work function of 7.93 eV for PdCoO₂ and O–Ca nearest across (its joined cell's furthest atom, of O, moved 0.76 Å; less sure, for a field in a slab)"], "bonding": "shortest distance across 2.11 Å (Pd–O, the film's atom first); contacts within 1.17 times their covalent radii and 0.7 Å of both atoms' shortest: Pd–O 9.9 per nm² at 2.11–2.21 Å, Pd–Ca 5.0 per nm² at 2.73 Å", "structure": {"cell_A": [[5.006, 0.0, 0.0], [0.0, 8.044, 0.0], [0.0, 0.0, 43.2]], "symbols": "O O Ca Ca C C O O O O O O Ca Ca C C O O O O O O Ca Ca C C O O O O O O Ca Ca C C O O O O O O Ca Ca C C O O O O O O Ca Ca C C O O O O O Co O Pd O Co O Pd O Co O Pd O Co O Pd O Co O Pd O Co O Pd O Co O Pd O Co O Pd O Co O Pd O Co O Pd O Co O Pd O Co O Pd", "substrate_atoms": 60, "positions_from_the_learned_potential_A": [[4.18, 1.81, 7.44], [0.81, 5.83, 7.45], [2.48, 4.45, 8.2], [2.52, 0.43, 8.2], [0.02, 6.56, 8.12], [4.97, 2.53, 8.12], [3.74, 6.44, 8.02], [1.25, 2.42, 8.02], [0.5, 7.47, 8.92], [4.49, 3.44, 8.92], [1.89, 4.85, 10.39], [3.11, 0.83, 10.39], [0.0, 7.7, 11.17], [5.0, 3.68, 11.17], [2.49, 1.65, 11.17], [2.51, 5.67, 11.17], [1.21, 1.68, 11.18], [3.79, 5.7, 11.18], [3.16, 2.43, 11.95], [1.84, 6.45, 11.95], [4.36, 7.95, 13.42], [0.65, 3.93, 13.42], [2.5, 2.72, 14.2], [2.5, 6.74, 14.2], [0.0, 4.73, 14.2], [0.0, 0.71, 14.2], [3.72, 4.73, 14.2], [1.29, 0.71, 14.2], [0.65, 5.53, 14.97], [4.36, 1.51, 14.97], [1.86, 3.02, 16.43], [3.15, 7.04, 16.43], [0.0, 5.84, 17.21], [0.0, 1.81, 17.21], [2.5, 7.85, 17.21], [2.5, 3.82, 17.21], [1.21, 7.85, 17.21], [3.79, 3.82, 17.21], [3.15, 0.61, 17.99], [1.86, 4.63, 17.99], [4.34, 6.15, 19.52], [0.68, 2.12, 19.52], [2.52, 0.77, 20.18], [2.5, 4.79, 20.17], [5.0, 2.86, 20.3], [0.02, 6.89, 20.31], [3.71, 2.79, 20.32], [1.31, 6.81, 20.33], [0.58, 3.71, 21.08], [4.44, 7.73, 21.09], [2.14, 1.02, 22.47], [2.9, 5.04, 22.46], [4.95, 4.18, 23.28], [0.09, 0.16, 23.28], [2.59, 5.92, 23.33], [2.44, 1.9, 23.33], [1.36, 6.08, 23.68], [3.68, 2.06, 23.69], [3.54, 6.63, 23.84], [1.51, 2.63, 23.84], [2.84, 0.45, 35.76], [3.7, 7.15, 34.87], [4.57, 5.81, 33.86], [4.56, 5.81, 31.9], [4.54, 5.81, 29.9], [2.91, 0.45, 28.93], [3.78, 7.16, 27.94], [3.7, 7.08, 25.93], [2.84, 3.13, 35.76], [3.7, 1.79, 34.87], [4.57, 0.45, 33.86], [4.56, 0.45, 31.9], [4.55, 0.45, 29.9], [2.92, 3.13, 28.93], [3.8, 1.78, 27.94], [3.81, 1.79, 25.91], [0.34, 1.79, 35.76], [1.2, 0.45, 34.87], [2.07, 7.15, 33.86], [2.06, 7.15, 31.9], [2.04, 7.15, 29.9], [0.41, 1.79, 28.92], [1.28, 0.45, 28.01], [1.27, 0.42, 25.93], [2.84, 5.81, 35.76], [3.7, 4.47, 34.87], [4.57, 3.13, 33.86], [4.56, 3.13, 31.9], [4.55, 3.13, 29.9], [2.91, 5.81, 28.92], [3.79, 4.47, 28.01], [3.77, 4.44, 25.94], [0.34, 4.47, 35.76], [1.2, 3.13, 34.87], [2.07, 1.79, 33.86], [2.06, 1.79, 31.9], [2.04, 1.79, 29.9], [0.41, 4.47, 28.93], [1.28, 3.14, 27.94], [1.35, 3.06, 25.94], [0.34, 7.16, 35.76], [1.2, 5.81, 34.87], [2.07, 4.47, 33.86], [2.06, 4.47, 31.9], [2.05, 4.47, 29.9], [0.41, 7.15, 28.92], [1.27, 5.8, 27.94], [1.24, 5.82, 25.91]], "relaxed_positions_A": [[4.18, 1.81, 7.44], [0.81, 5.83, 7.45], [2.48, 4.45, 8.2], [2.52, 0.43, 8.2], [0.02, 6.56, 8.12], [4.97, 2.53, 8.12], [3.74, 6.44, 8.02], [1.25, 2.42, 8.02], [0.5, 7.47, 8.92], [4.49, 3.44, 8.92], [1.89, 4.85, 10.39], [3.11, 0.83, 10.39], [0.0, 7.7, 11.17], [5.0, 3.68, 11.17], [2.49, 1.65, 11.17], [2.51, 5.67, 11.17], [1.21, 1.68, 11.18], [3.79, 5.7, 11.18], [3.16, 2.43, 11.95], [1.84, 6.45, 11.95], [4.36, 7.95, 13.42], [0.65, 3.93, 13.42], [2.5, 2.72, 14.2], [2.5, 6.74, 14.2], [0.0, 4.73, 14.2], [0.0, 0.71, 14.2], [3.72, 4.73, 14.2], [1.29, 0.71, 14.2], [0.65, 5.53, 14.97], [4.36, 1.51, 14.97], [1.86, 3.02, 16.43], [3.15, 7.04, 16.43], [0.0, 5.84, 17.21], [0.0, 1.81, 17.21], [2.5, 7.85, 17.21], [2.5, 3.82, 17.21], [1.21, 7.85, 17.21], [3.79, 3.82, 17.21], [3.15, 0.61, 17.99], [1.86, 4.63, 17.99], [4.32, 6.17, 19.46], [0.7, 2.14, 19.46], [2.51, 0.79, 20.21], [2.51, 4.81, 20.21], [5.01, 2.88, 20.25], [0.01, 6.91, 20.26], [3.72, 2.79, 20.25], [1.3, 6.81, 20.25], [0.58, 3.72, 21.04], [4.44, 7.75, 21.04], [2.05, 1.15, 22.4], [2.98, 5.17, 22.4], [4.87, 4.11, 23.32], [0.16, 0.08, 23.33], [2.59, 5.95, 23.34], [2.44, 1.93, 23.34], [1.34, 5.95, 23.7], [3.69, 1.93, 23.71], [3.43, 6.78, 23.84], [1.6, 2.76, 23.85], [2.84, 0.45, 35.75], [3.7, 7.15, 34.86], [4.57, 5.81, 33.86], [4.56, 5.8, 31.89], [4.54, 5.8, 29.89], [2.9, 0.44, 28.92], [3.78, 7.15, 27.92], [3.64, 7.09, 25.92], [2.84, 3.13, 35.75], [3.7, 1.79, 34.86], [4.57, 0.44, 33.86], [4.56, 0.44, 31.89], [4.56, 0.44, 29.89], [2.92, 3.13, 28.91], [3.8, 1.77, 27.91], [3.81, 1.79, 25.9], [0.34, 1.79, 35.75], [1.2, 0.44, 34.86], [2.07, 7.15, 33.86], [2.06, 7.14, 31.89], [2.04, 7.14, 29.89], [0.42, 1.77, 28.92], [1.28, 0.44, 27.98], [1.25, 0.42, 25.81], [2.84, 5.81, 35.75], [3.7, 4.47, 34.86], [4.57, 3.12, 33.86], [4.56, 3.12, 31.89], [4.55, 3.12, 29.89], [2.92, 5.8, 28.91], [3.78, 4.46, 27.98], [3.79, 4.45, 25.81], [0.34, 4.47, 35.75], [1.2, 3.13, 34.86], [2.07, 1.78, 33.86], [2.06, 1.78, 31.89], [2.04, 1.78, 29.89], [0.4, 4.46, 28.92], [1.28, 3.13, 27.92], [1.39, 3.06, 25.93], [0.34, 7.15, 35.75], [1.2, 5.81, 34.86], [2.07, 4.47, 33.86], [2.06, 4.46, 31.89], [2.05, 4.46, 29.89], [0.41, 7.15, 28.91], [1.26, 5.8, 27.91], [1.22, 5.81, 25.9]], "largest_force_eV_per_A": 0.061}, "run_times": ["structure search with the learned potential PET-MAD and D3 (108 atoms): 357 s on 16 vCPUs (AMD EPYC).", "r²SCAN+rVV10 potentials and edges of a bulk crystal in our DFT code (10 atoms): 12 s on 16 vCPUs (Intel Xeon).", "HSE06 band edges of a bulk crystal in our DFT code (10 atoms): 6 s on 16 vCPUs (AMD EPYC).", "r²SCAN+rVV10 relaxation of a slab in our DFT code, 5 runs (48 to 108 atoms): 36 to 448 s each on 16 vCPUs (AMD EPYC, Intel Xeon).", "r²SCAN+rVV10 single point of a slab in our DFT code, 5 runs (48 to 108 atoms): 53 to 256 s each on 16 vCPUs (AMD EPYC, Intel Xeon)."]}